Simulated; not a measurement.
{"formula": "Sc4Ru3Al", "space_group": "R-3m", "property": "Bader charges", "method": {"name": "r²SCAN, with Bader's analysis of the density", "program": "our DFT code", "known_error": "In our tests on over 100 crystals, our DFT code's and VASP's mean charges of an element differed by 0.01 e in the median, and by about 0.3 e at most, in perchlorates, where our DFT code's match a calculation with all the electrons."}, "notes": ["Sites are numbered by element in the order of the structure's list, and are given only where an element's atoms differ by 0.05 e or more.", "A Bader charge is not an oxidation state: in a salt it's usually smaller, and in an alloy it also counts how the atoms share the space.", "Our own script averages the atoms' charges, and gives any maximum of the density on a bond between two like atoms of a non-metal or metalloid to those atoms.", "Electrons between the atoms, as in an electride, count as an atom's unless the density has a maximum there."], "caution": "The crystal's structure or ground state is in some doubt; see the notes after the results.", "values": {"mean_charges_e": {"Sc": 1.46, "Ru": -1.76, "Al": -0.58}, "charges_of_unlike_sites_e": {"Ru1": -1.62, "Ru2": -1.83}, "mean_basin_volumes_Å3": {"Sc": 10.4, "Ru": 24.6, "Al": 19.7}}, "structure": {"cell": {"a": 4.569, "c": 22.464}, "sites": [["Sc", "6c", 0, 0, 0.1197], ["Sc", "6c", 0, 0, 0.371], ["Ru", "3a", 0, 0, 0], ["Ru", "6c", 0, 0, 0.2468], ["Al", "3b", 0, 0, 0.5]], "relaxed_in": "r²SCAN", "starting_structure": "a guess, made by putting other elements into another crystal's structure, and relaxing or resizing it with learned potentials"}, "ground_state": {"method": "r²SCAN", "program": "our DFT code", "energy_above_hull_meV_per_atom": 3, "magnetic_order": "none"}, "notes_on_the_results": {"notes": ["The remaining notes are on the crystal's structure and ground state.", "Learned potentials relaxed some other structures of this formula and put them higher, and DFT didn't calculate them, so one may still be lower."]}, "run_times": {"this_property": ["Our DFT code, r²SCAN single point with Bader charges (8 atoms, 864 k-points): 21 s on 4 vCPUs (AMD EPYC)."]}}